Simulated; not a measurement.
{"formula": "Ni2RhTe4", "space_group": "Imma", "property": "Bader charges", "method": {"name": "r²SCAN, with Bader's analysis of the density", "program": "our DFT code", "known_error": "In our tests on over 100 crystals, our DFT code's and VASP's mean charges of an element differed by 0.01 e in the median, and by about 0.3 e at most, in perchlorates, where our DFT code's match a calculation with all the electrons."}, "notes": ["Sites are numbered by element in the order of the structure's list, and are given only where an element's atoms differ by 0.05 e or more.", "A Bader charge is not an oxidation state: in a salt it's usually smaller, and in an alloy it also counts how the atoms share the space.", "Our own script averages the atoms' charges, and gives any maximum of the density on a bond between two like atoms of a non-metal or metalloid to those atoms.", "Electrons between the atoms, as in an electride, count as an atom's unless the density has a maximum there.", "The values leave out spin–orbit coupling."], "structure": {"cell": {"a": 7.604, "b": 7.638, "c": 10.752}, "sites": [["Ni", "4c", 0.25, 0.25, 0.25], ["Ni", "4e", 0, 0.25, 0.6252], ["Rh", "4a", 0, 0, 0], ["Te", "8h", 0, 0.017, 0.2456], ["Te", "8i", 0.2383, 0.25, 0.01]], "relaxed_in": "r²SCAN", "starting_structure": "a guess, made by putting other elements into another crystal's structure, and relaxing or resizing it with learned potentials"}, "values": {"mean_charges_e": {"Ni": 0.08, "Rh": -0.19, "Te": 0.01}, "charges_of_unlike_sites_e": {"Ni1": 0.12, "Ni2": 0.04, "Te1": -0.02, "Te2": 0.04}, "mean_basin_volumes_Å3": {"Ni": 14.4, "Rh": 17.2, "Te": 27.5}}, "ground_state": {"method": "r²SCAN", "program": "our DFT code", "energy_above_hull_meV_per_atom": 3, "magnetic_order": "none"}, "run_times": {"this_property": ["Our DFT code, r²SCAN single point with Bader charges (14 atoms, 300 k-points): 18 s on 16 vCPUs (AMD EPYC)."]}}